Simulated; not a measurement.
{"series": "Diffusion of Mg along interfaces of Ru (hcp)", "what_changes": "the liner or cap", "about": "These values are gathered from the members' own records, and the series may have further members that aren't given here. A pair of members is compared in the methods that have both. The methods disagree on it if two put it in opposite orders, each by more than any stated margin, and it's otherwise too close to tell if one is within that margin. Signs are counted likewise. A percentage is null where the mean size is within the margin. Agreement between methods doesn't show that they're right.", "quantities": [{"quantity": "activation energy in the easiest direction, in eV", "methods_and_checks": ["r²SCAN forms and saddles in the DFT code, from a learned potential's search, with the other methods as single points on those structures, scaled to their own lattices. They're at 0 K, with one defect in a small periodic cell. Each activation energy counts from the lowest state in its own cell, so an interface that binds the mover can have a higher one than the crystal and still carry more. H, B, C, N and O were made to travel only as interstitials. Guests weren't tried inside the liner or cap. This sort missed its lab check, of activation energies along wires' interfaces. Differences between liners or caps were off by 0.39 eV, or 128% of their measured size. Real liners and caps are often amorphous, and ours are crystals."], "members": [{"member": "coincidence interface of Ru(0001) with N-terminated TiN(111)", "r²SCAN": 3.5, "PBEsol": 4.11, "RPBE": 3.18}, {"member": "coincidence interface of Ru(0001) with O-terminated α-quartz SiO2(0001)", "note": "For Mg as an interstitial, or on a site beside an interstitial Ru atom, at the interface: the host can rebuild around it into a structure that is 1.97 eV lower in r²SCAN, at the relaxations' settings. That was set aside, so its forms here are only metastable, and a route through rebuilt ones might have a lower top. For Mg as an interstitial, or on a site beside an interstitial Ru atom, at the interface: it probably lies lower just beyond the searched zone, so it may not stay at the interface.", "r²SCAN": 3.09, "PBEsol": 3.17, "RPBE": 2.78}, {"member": "coincidence interface of Ru(0001) with Si-terminated 3C-SiC(111)", "r²SCAN": 4.09, "PBEsol": 4.11, "RPBE": 3.85}, {"member": "coincidence interface of Ru(0001) with Ta-terminated WC-type TaN(0001)", "r²SCAN": 3.68, "PBEsol": 3.92, "RPBE": 3.45}, {"member": "coincidence interface of Ru(0001) with Ti-terminated TiN(111)", "r²SCAN": 3.89, "PBEsol": 4.06, "RPBE": 3.66}, {"member": "coincidence interface of Ru(0001) with β-Si3N4(0001)", "note": "For Mg as an interstitial, or on a site beside an interstitial Ru atom, at the interface: it probably lies lower just beyond the searched zone, so it may not stay at the interface.", "r²SCAN": 3.76, "PBEsol": 3.98, "RPBE": 3.53}], "agreement": {"margin": 0.05, "all methods": {"on_each_member's_sign": {"agree": 6, "disagree": 0}, "on_each_pair's_order": {"agree": 10, "disagree": 2, "too_close_to_tell": 3}}, "PBEsol against r²SCAN": {"on_each_member's_sign": {"agree": 6, "disagree": 0}, "on_each_pair's_order": {"agree": 10, "disagree": 2, "too_close_to_tell": 3}, "mean_difference": 0.223, "mean_absolute_difference_as_percent_of_the_mean_size": 6.1, "mean_absolute_difference_in_changes_between_members_as_percent_of_their_mean_size": 55.7}, "RPBE against r²SCAN": {"on_each_member's_sign": {"agree": 6, "disagree": 0}, "on_each_pair's_order": {"agree": 15, "disagree": 0}, "mean_difference": -0.26, "mean_absolute_difference_as_percent_of_the_mean_size": 7.1, "mean_absolute_difference_in_changes_between_members_as_percent_of_their_mean_size": 11.2}}}, {"quantity": "segregation energy of the lowest state, in eV (negative where it's bound)", "methods_and_checks": ["r²SCAN forms and saddles in the DFT code, from a learned potential's search, with the other methods as single points on those structures, scaled to their own lattices. They're at 0 K, with one defect in a small periodic cell. Each activation energy counts from the lowest state in its own cell, so an interface that binds the mover can have a higher one than the crystal and still carry more. H, B, C, N and O were made to travel only as interstitials. Guests weren't tried inside the liner or cap. This sort missed its lab check, of activation energies along wires' interfaces. Differences between liners or caps were off by 0.39 eV, or 128% of their measured size. Real liners and caps are often amorphous, and ours are crystals."], "members": [{"member": "coincidence interface of Ru(0001) with N-terminated TiN(111)", "r²SCAN": -2.14, "PBEsol": -2.18, "RPBE": -1.99}, {"member": "coincidence interface of Ru(0001) with O-terminated α-quartz SiO2(0001)", "note": "For Mg as an interstitial, or on a site beside an interstitial Ru atom, at the interface: the host can rebuild around it into a structure that is 1.97 eV lower in r²SCAN, at the relaxations' settings. That was set aside, so its forms here are only metastable, and a route through rebuilt ones might have a lower top. For Mg as an interstitial, or on a site beside an interstitial Ru atom, at the interface: it probably lies lower just beyond the searched zone, so it may not stay at the interface.", "r²SCAN": -3.69, "PBEsol": -3.36, "RPBE": -3.13}, {"member": "coincidence interface of Ru(0001) with Si-terminated 3C-SiC(111)", "r²SCAN": -1.19, "PBEsol": -1.16, "RPBE": -1.11}, {"member": "coincidence interface of Ru(0001) with Ta-terminated WC-type TaN(0001)"}, {"member": "coincidence interface of Ru(0001) with Ti-terminated TiN(111)"}, {"member": "coincidence interface of Ru(0001) with β-Si3N4(0001)", "note": "For Mg as an interstitial, or on a site beside an interstitial Ru atom, at the interface: it probably lies lower just beyond the searched zone, so it may not stay at the interface.", "r²SCAN": -1.99, "PBEsol": -2.09, "RPBE": -1.86}]}, {"quantity": "activation energy in the easiest direction less the perfect crystal's, in eV", "methods_and_checks": ["r²SCAN forms and saddles in the DFT code, from a learned potential's search, with the other methods as single points on those structures, scaled to their own lattices. They're at 0 K, with one defect in a small periodic cell. Each activation energy counts from the lowest state in its own cell, so an interface that binds the mover can have a higher one than the crystal and still carry more. H, B, C, N and O were made to travel only as interstitials. Guests weren't tried inside the liner or cap. This sort missed its lab check, of activation energies along wires' interfaces. Differences between liners or caps were off by 0.39 eV, or 128% of their measured size. Real liners and caps are often amorphous, and ours are crystals."], "members": [{"member": "coincidence interface of Ru(0001) with N-terminated TiN(111)", "r²SCAN": -1.39, "PBEsol": -1.05, "RPBE": -1.36}, {"member": "coincidence interface of Ru(0001) with O-terminated α-quartz SiO2(0001)", "note": "For Mg as an interstitial, or on a site beside an interstitial Ru atom, at the interface: the host can rebuild around it into a structure that is 1.97 eV lower in r²SCAN, at the relaxations' settings. That was set aside, so its forms here are only metastable, and a route through rebuilt ones might have a lower top. For Mg as an interstitial, or on a site beside an interstitial Ru atom, at the interface: it probably lies lower just beyond the searched zone, so it may not stay at the interface.", "r²SCAN": -1.8, "PBEsol": -1.99, "RPBE": -1.75}, {"member": "coincidence interface of Ru(0001) with Si-terminated 3C-SiC(111)", "r²SCAN": -0.81, "PBEsol": -1.05, "RPBE": -0.69}, {"member": "coincidence interface of Ru(0001) with Ta-terminated WC-type TaN(0001)", "r²SCAN": -1.22, "PBEsol": -1.24, "RPBE": -1.09}, {"member": "coincidence interface of Ru(0001) with Ti-terminated TiN(111)", "r²SCAN": -1.01, "PBEsol": -1.1, "RPBE": -0.88}, {"member": "coincidence interface of Ru(0001) with β-Si3N4(0001)", "note": "For Mg as an interstitial, or on a site beside an interstitial Ru atom, at the interface: it probably lies lower just beyond the searched zone, so it may not stay at the interface.", "r²SCAN": -1.14, "PBEsol": -1.18, "RPBE": -1.01}], "agreement": {"margin": 0.05, "all methods": {"on_each_member's_sign": {"agree": 6, "disagree": 0}, "on_each_pair's_order": {"agree": 10, "disagree": 2, "too_close_to_tell": 3}}, "PBEsol against r²SCAN": {"on_each_member's_sign": {"agree": 6, "disagree": 0}, "on_each_pair's_order": {"agree": 10, "disagree": 2, "too_close_to_tell": 3}, "mean_difference": -0.04, "mean_absolute_difference_as_percent_of_the_mean_size": 12.5, "mean_absolute_difference_in_changes_between_members_as_percent_of_their_mean_size": 56.1}, "RPBE against r²SCAN": {"on_each_member's_sign": {"agree": 6, "disagree": 0}, "on_each_pair's_order": {"agree": 15, "disagree": 0}, "mean_difference": 0.0983, "mean_absolute_difference_as_percent_of_the_mean_size": 8.0, "mean_absolute_difference_in_changes_between_members_as_percent_of_their_mean_size": 12.2}}}, {"quantity": "activation energy of that mover's dilute flux in the easiest direction less the perfect crystal's, in eV (with the segregation energy counted)", "methods_and_checks": ["r²SCAN forms and saddles in the DFT code, from a learned potential's search, with the other methods as single points on those structures, scaled to their own lattices. They're at 0 K, with one defect in a small periodic cell. Each activation energy counts from the lowest state in its own cell, so an interface that binds the mover can have a higher one than the crystal and still carry more. H, B, C, N and O were made to travel only as interstitials. Guests weren't tried inside the liner or cap. This sort missed its lab check, of activation energies along wires' interfaces. Differences between liners or caps were off by 0.39 eV, or 128% of their measured size. Real liners and caps are often amorphous, and ours are crystals."], "members": [{"member": "coincidence interface of Ru(0001) with N-terminated TiN(111)", "r²SCAN": -3.54, "PBEsol": -3.23, "RPBE": -3.35}, {"member": "coincidence interface of Ru(0001) with O-terminated α-quartz SiO2(0001)", "note": "For Mg as an interstitial, or on a site beside an interstitial Ru atom, at the interface: the host can rebuild around it into a structure that is 1.97 eV lower in r²SCAN, at the relaxations' settings. That was set aside, so its forms here are only metastable, and a route through rebuilt ones might have a lower top. For Mg as an interstitial, or on a site beside an interstitial Ru atom, at the interface: it probably lies lower just beyond the searched zone, so it may not stay at the interface.", "r²SCAN": -5.49, "PBEsol": -5.35, "RPBE": -4.88}, {"member": "coincidence interface of Ru(0001) with Si-terminated 3C-SiC(111)", "r²SCAN": -2.0, "PBEsol": -2.21, "RPBE": -1.8}, {"member": "coincidence interface of Ru(0001) with Ta-terminated WC-type TaN(0001)", "r²SCAN": -1.59, "PBEsol": -1.6, "RPBE": -1.44}, {"member": "coincidence interface of Ru(0001) with Ti-terminated TiN(111)", "r²SCAN": -1.36, "PBEsol": -1.41, "RPBE": -1.18}, {"member": "coincidence interface of Ru(0001) with β-Si3N4(0001)", "note": "For Mg as an interstitial, or on a site beside an interstitial Ru atom, at the interface: it probably lies lower just beyond the searched zone, so it may not stay at the interface.", "r²SCAN": -3.12, "PBEsol": -3.27, "RPBE": -2.87}], "agreement": {"margin": 0.05, "all methods": {"on_each_member's_sign": {"agree": 6, "disagree": 0}, "on_each_pair's_order": {"agree": 14, "disagree": 0, "too_close_to_tell": 1}}, "PBEsol against r²SCAN": {"on_each_member's_sign": {"agree": 6, "disagree": 0}, "on_each_pair's_order": {"agree": 14, "disagree": 0, "too_close_to_tell": 1}, "mean_difference": 0.005, "mean_absolute_difference_as_percent_of_the_mean_size": 5.1, "mean_absolute_difference_in_changes_between_members_as_percent_of_their_mean_size": 12.7}, "RPBE against r²SCAN": {"on_each_member's_sign": {"agree": 6, "disagree": 0}, "on_each_pair's_order": {"agree": 15, "disagree": 0}, "mean_difference": 0.263, "mean_absolute_difference_as_percent_of_the_mean_size": 9.2, "mean_absolute_difference_in_changes_between_members_as_percent_of_their_mean_size": 9.1}}}]}